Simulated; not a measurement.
{"series": "Ordered monolayers: R = 1H,1H,2H,2H-perfluorodecyl; bare W(110); 3.54 molecules per nm²", "what_changes": "the head", "about": "These values are gathered from the members' own records, and the series may have further members that aren't given here. A pair of members is compared in the methods that have both. The methods disagree on it if two put it in opposite orders, each by more than any stated margin, and it's otherwise too close to tell if one is within that margin. Signs are counted likewise. A percentage is null where the mean size is within the margin. Agreement between methods doesn't show that they're right.", "quantities": [{"quantity": "the energy of the equation, per molecule, in eV", "methods_and_checks": ["Plane-wave PAW DFT in VASP 6.6.1, at 0 K with no vibrations. rev-vdW-DF2 relaxed the structures, and r²SCAN+rVV10, optB88-vdW and BEEF-vdW are single points on those. These calculations missed our marks against measured monolayers, as their changes of work function are off by 69 to 87%, mostly too negative, and their energies are unchecked. A second, harder search of 55 random layers found a packing over 0.1 eV lower for 3 of them, by up to 0.3 eV (16%). It moved their changes of work function, which depend strongly on the packing, by about 0.14 eV (12%) on average, and by up to 1.6 eV."], "members": [{"member": "R–COOH → RCOO* + ½ H₂", "note": "A carboxylate has bent over, and binds through its carbon too, with two single C–O bonds. Its dipole is unlike the upright form's.", "rev-vdW-DF2": -2.87, "r²SCAN+rVV10": -3.12, "optB88-vdW": -3.35, "BEEF-vdW": -2.6}, {"member": "R–C≡CH → RCC* + ½ H₂", "rev-vdW-DF2": -4.58, "r²SCAN+rVV10": -5.09, "optB88-vdW": -4.86, "BEEF-vdW": -4.39}, {"member": "R–NH₂ → RNH₂*", "rev-vdW-DF2": -1.88, "r²SCAN+rVV10": -2.08, "optB88-vdW": -2.33, "BEEF-vdW": -1.81}, {"member": "R–OH → RO* + ½ H₂", "rev-vdW-DF2": -2.18, "r²SCAN+rVV10": -2.48, "optB88-vdW": -2.71, "BEEF-vdW": -2.06}, {"member": "R–PO(OH)₂ → RPO₃* + H₂", "rev-vdW-DF2": -3.94, "r²SCAN+rVV10": -4.32, "optB88-vdW": -4.57, "BEEF-vdW": -3.76}, {"member": "R–PO(OH)₂ → RPO₃H* + ½ H₂", "rev-vdW-DF2": -3.21, "r²SCAN+rVV10": -3.45, "optB88-vdW": -3.83, "BEEF-vdW": -3.13}, {"member": "R–SH → RS* + ½ H₂", "rev-vdW-DF2": -3.04, "r²SCAN+rVV10": -3.43, "optB88-vdW": -3.45, "BEEF-vdW": -2.9}, {"member": "R–SO₃H → RSO₃* + ½ H₂", "rev-vdW-DF2": -3.03, "r²SCAN+rVV10": -3.47, "optB88-vdW": -3.61, "BEEF-vdW": -2.83}], "agreement": {"margin": 0.1, "all methods": {"on_each_member's_sign": {"agree": 8, "disagree": 0}, "on_each_pair's_order": {"agree": 24, "disagree": 0, "too_close_to_tell": 4}}, "r²SCAN+rVV10 against rev-vdW-DF2": {"on_each_member's_sign": {"agree": 8, "disagree": 0}, "on_each_pair's_order": {"agree": 25, "disagree": 0, "too_close_to_tell": 3}, "mean_difference": -0.339, "mean_absolute_difference_as_percent_of_the_mean_size": 11.0, "mean_absolute_difference_in_changes_between_members_as_percent_of_their_mean_size": 12.8}, "optB88-vdW against rev-vdW-DF2": {"on_each_member's_sign": {"agree": 8, "disagree": 0}, "on_each_pair's_order": {"agree": 26, "disagree": 0, "too_close_to_tell": 2}, "mean_difference": -0.498, "mean_absolute_difference_as_percent_of_the_mean_size": 16.1, "mean_absolute_difference_in_changes_between_members_as_percent_of_their_mean_size": 13.7}, "BEEF-vdW against rev-vdW-DF2": {"on_each_member's_sign": {"agree": 8, "disagree": 0}, "on_each_pair's_order": {"agree": 27, "disagree": 0, "too_close_to_tell": 1}, "mean_difference": 0.156, "mean_absolute_difference_as_percent_of_the_mean_size": 5.1, "mean_absolute_difference_in_changes_between_members_as_percent_of_their_mean_size": 7.8}}}, {"quantity": "the change of work function, in eV", "methods_and_checks": ["Plane-wave PAW DFT in VASP 6.6.1, at 0 K with no vibrations. rev-vdW-DF2 relaxed the structures, and r²SCAN+rVV10, optB88-vdW and BEEF-vdW are single points on those. These calculations missed our marks against measured monolayers, as their changes of work function are off by 69 to 87%, mostly too negative, and their energies are unchecked. A second, harder search of 55 random layers found a packing over 0.1 eV lower for 3 of them, by up to 0.3 eV (16%). It moved their changes of work function, which depend strongly on the packing, by about 0.14 eV (12%) on average, and by up to 1.6 eV."], "members": [{"member": "R–COOH → RCOO* + ½ H₂", "note": "A carboxylate has bent over, and binds through its carbon too, with two single C–O bonds. Its dipole is unlike the upright form's.", "rev-vdW-DF2": 0.57, "r²SCAN+rVV10": 0.48, "optB88-vdW": 0.64, "BEEF-vdW": 0.71}, {"member": "R–C≡CH → RCC* + ½ H₂", "rev-vdW-DF2": 0.57, "r²SCAN+rVV10": 0.47, "optB88-vdW": 0.62, "BEEF-vdW": 0.69}, {"member": "R–NH₂ → RNH₂*", "rev-vdW-DF2": -1.36, "r²SCAN+rVV10": -1.47, "optB88-vdW": -1.35, "BEEF-vdW": -1.28}, {"member": "R–OH → RO* + ½ H₂", "rev-vdW-DF2": -0.05, "r²SCAN+rVV10": -0.14, "optB88-vdW": -0.01, "BEEF-vdW": 0.04}, {"member": "R–PO(OH)₂ → RPO₃* + H₂", "rev-vdW-DF2": 0.26, "r²SCAN+rVV10": 0.21, "optB88-vdW": 0.34, "BEEF-vdW": 0.43}, {"member": "R–PO(OH)₂ → RPO₃H* + ½ H₂", "rev-vdW-DF2": -0.15, "r²SCAN+rVV10": -0.25, "optB88-vdW": -0.11, "BEEF-vdW": -0.04}, {"member": "R–SH → RS* + ½ H₂", "rev-vdW-DF2": -0.07, "r²SCAN+rVV10": -0.17, "optB88-vdW": -0.01, "BEEF-vdW": 0.05}, {"member": "R–SO₃H → RSO₃* + ½ H₂", "rev-vdW-DF2": -1.2, "r²SCAN+rVV10": -1.35, "optB88-vdW": -1.15, "BEEF-vdW": -1.05}], "agreement": {"margin": 0.3, "all methods": {"on_each_member's_sign": {"agree": 4, "disagree": 0, "too_close_to_tell": 4}, "on_each_pair's_order": {"agree": 21, "disagree": 0, "too_close_to_tell": 7}}, "r²SCAN+rVV10 against rev-vdW-DF2": {"on_each_member's_sign": {"agree": 4, "disagree": 0, "too_close_to_tell": 4}, "on_each_pair's_order": {"agree": 21, "disagree": 0, "too_close_to_tell": 7}, "mean_difference": -0.0988, "mean_absolute_difference_as_percent_of_the_mean_size": 18.7, "mean_absolute_difference_in_changes_between_members_as_percent_of_their_mean_size": 3.5}, "optB88-vdW against rev-vdW-DF2": {"on_each_member's_sign": {"agree": 4, "disagree": 0, "too_close_to_tell": 4}, "on_each_pair's_order": {"agree": 21, "disagree": 0, "too_close_to_tell": 7}, "mean_difference": 0.05, "mean_absolute_difference_as_percent_of_the_mean_size": 9.5, "mean_absolute_difference_in_changes_between_members_as_percent_of_their_mean_size": 3.0}, "BEEF-vdW against rev-vdW-DF2": {"on_each_member's_sign": {"agree": 4, "disagree": 0, "too_close_to_tell": 4}, "on_each_pair's_order": {"agree": 21, "disagree": 0, "too_close_to_tell": 7}, "mean_difference": 0.122, "mean_absolute_difference_as_percent_of_the_mean_size": 23.2, "mean_absolute_difference_in_changes_between_members_as_percent_of_their_mean_size": 4.3}}}]}